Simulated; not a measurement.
{"title": "Electromigration barriers: the Si vacancy in NiSi2", "crystal": {"formula": "NiSi2", "structure": "fluorite", "space group": "Fm-3m (225)", "note": "Which defect holds an excess of Si is unsure. ", "r²SCAN conventional cell's edges in Å, and its angles": [5.386, 5.386, 5.386, 90.0, 90.0, 90.0]}, "method": "Plane-wave PAW DFT in our DFT code, in a periodic cell of 96 sites, at the perfect crystal's lattice at 0 K, with no spin–orbit coupling or zero-point energy. The learned potential PET-MAD proposed the starting structures, and gives none of the values. Structures and vibrations are r²SCAN's, without spin, with 0.25 eV of Gaussian smearing and k-points about 0.21 Å⁻¹ apart. Energies are single points on an interpolated mesh that is three times as fine, extrapolated from 0.15 eV of smearing to none, each with a search for lower electronic and magnetic states at 0.41 Å⁻¹. PBEsol and RPBE take those structures, scaled to their own volumes of the crystal. The smooth cutoff's middle is 480 eV in r²SCAN and 360 eV in the others. Each energy is corrected to zero pressure, by r²SCAN's stress and bulk modulus.", "lab_check": "This method missed its lab check. The main method differed from the measured values of 12 energies of vacancies' formation and migration by 12% on average; 5 elements' activation energies of self-diffusion by 3% on average; 5 elements' diffusion coefficients at high temperatures by a factor of 6.9 on average (all too low); 7 tracers' activation energies in compounds by 27% on average (5 too high); and 4 tracers' diffusion coefficients in compounds by a factor of 110 on average (all too low). Those are in Al, Co, Cu, Mo, MoSi2, Ni2Si, Ni3Al, NiAl, TiAl and W, and we found no firm value for Ru, Rh or Ir. Only the compounds' tracers were outside our limits. Compounds were taken as exactly stoichiometric, though a slight excess of one element can move their energies by more than these misses.", "our_tests": "In r²SCAN, in five or six crystals of high symmetry, cells of over twice the size moved 24 single defects' formation energies by 2% on average (0.13 eV at most), and 10 vacancies' barriers by 2% (0.08 eV). One of those cells' 9 searches for an interstitial missed its lowest form, by 0.2 eV. Denser k-points moved such energies by under 1% on average, and prefactors by up to threefold. A second search, on another potential, repeated 20 of 20 defects' barriers, and VASP's single points differed on 13 by under 1% on average (0.04 eV at most). A search can still miss a lower form or route. ", "about": "As this defect travels it carries 1 Si atom the other way. A migration barrier is the highest saddle of the lowest route found on which the defect advances without end, over the lowest form that has the same atoms, which needn't lie on that route. How much it carries depends on its number too, so the activation energy adds its formation energy, with atoms taken from or given to the bulk. That is an effective energy at 300 °C, with the chemical potentials that the bulk's single defects set at the exact composition. Rates are from classical harmonic transition-state theory, with the forms in equilibrium with each other, and are poor for barriers under about 0.15 eV. All methods use r²SCAN's vibrations of all the free atoms, in which any mode under 1.0 THz counts as that, but for a saddle's unstable one. Diffusion is that of a walk on the listed hops. A hop with no prefactor of its own takes that of r²SCAN's limiting one, and a form with no vibrations of its own takes the entropy of r²SCAN's lowest. The walk's count of parallel paths can be threefold off. The temperatures stand for a working chip, an accelerated test and the hottest step in making its wiring, at zero pressure. The current's force isn't calculated here. Lengths are in Å, volumes in Å³, charges in e and moments in μB. Bader charges are rough, and are left out where the program found their basins unstable.", "search": {"about": "The potential tried hops of near atoms of either element into an empty site, and of two in a chain where one alone fell back. The defect had to stay within about 5 Å across, with at most three further misplaced atoms or empty sites. It sought no saddle over 7 eV. r²SCAN screened the likely hops by single points, and refined the lowest routes by climbing-image elastic bands.", "on the potential": {"forms": 7, "elastic bands": 24}, "in r²SCAN": {"single points": 4, "relaxations": 1, "elastic bands": 1}}, "effective formation energy of its lowest form, eV": {"r²SCAN": 0.61, "PBEsol": 0.75, "RPBE": 0.66, "spread": "0.14 eV, or 21% of their mean size"}, "supercell": [[-10.7722, 0.0, 0.0], [0.0, 0.0, -10.7722], [0.0, -10.7722, 0.0]], "perfect crystal, in r²SCAN": {"Si": {"mean Bader charge": 0.49, "mean Bader volume": 12.9}, "Ni": {"mean Bader charge": -0.98, "mean Bader volume": 13.2}}, "forms, with energies over each method's lowest": [{"form": 1, "energy, eV": {"r²SCAN": 0.0, "PBEsol": 0.0, "RPBE": 0.0}, "in r²SCAN": {"parts": [{"part": "Si vacancy", "neighbours": {"Ni": "4 at 2.43", "Si": "6 at 2.61"}, "neighbours in the perfect cell": {"Ni": "4 at 2.33", "Si": "6 at 2.69"}, "neighbours' mean Bader charges": {"Ni": -0.93, "Si": 0.45}}], "structure": {"elements, in order": "Si63Ni32", "positions": [[-6.7406, -4.0476, -4.0476], [-4.0396, -6.7327, -6.7326], [-1.3644, -4.0215, -4.0215], [-1.3373, -4.0487, -6.7304], [-9.4256, -1.3468, -4.0403], [-9.4256, -1.3465, -6.7327], [-6.7146, -9.4436, -4.0215], [-1.3371, -6.7301, -4.0491], [-9.4257, -4.0403, -1.3462], [-9.4282, -4.0488, -4.0491], [-6.7317, -1.3466, -1.3465], [-9.4258, -6.7326, -1.3465], [-6.7145, -4.0214, -9.4436], [-6.7419, -4.0491, -6.7351], [-4.0397, -1.3464, -4.0388], [-4.0395, -1.3464, -6.7325], [-1.3384, -9.4177, -4.0476], [-1.3371, -9.4165, -6.7349], [-9.4258, -6.7324, -4.1273], [-6.7421, -6.7349, -4.0488], [-4.0395, -4.0388, -1.3466], [-4.0369, -4.0419, -4.0418], [-1.3474, -1.3464, -1.3466], [-1.3442, -1.3491, -4.0416], [-9.4256, -9.4249, -1.3468], [-9.4232, -9.4164, -4.0489], [-6.7336, -6.7325, -1.3466], [-4.0395, -6.7325, -1.3465], [-1.3386, -4.0476, -9.4176], [-1.3442, -4.042, -1.349], [-9.4258, -1.3462, -9.425], [-9.4256, -1.3465, -1.3465], [-6.7407, -9.4176, -9.4177], [-1.3372, -6.7351, -9.4161], [-9.4255, -4.1272, -6.7328], [-9.4231, -4.0491, -9.4163], [-6.7335, -1.3464, -6.7327], [-6.7421, -9.4162, -6.7302], [-4.0395, -6.7327, -4.0403], [-6.7348, -1.344, -4.042], [-4.0396, -9.4263, -1.3465], [-4.0423, -9.4232, -4.0419], [-1.3457, -6.7327, -1.3465], [-6.7351, -4.0417, -1.344], [-4.0395, -1.3465, -9.4265], [-4.0396, -1.3465, -1.3466], [-1.3645, -9.4436, -9.4438], [-1.3443, -9.4231, -1.3441], [-9.4257, -6.7328, -9.3381], [-6.7419, -6.7304, -9.4165], [-4.0396, -4.0403, -6.7325], [-4.0423, -4.0417, -9.4235], [-1.3456, -1.3467, -6.7326], [-1.3441, -1.344, -9.4236], [-9.4257, -9.3381, -6.7324], [-9.4283, -9.4162, -9.4164], [-6.8201, -6.7328, -6.7326], [-6.7349, -9.4234, -1.3492], [-4.0397, -6.7325, -9.425], [-6.7349, -1.349, -9.4232], [-4.0394, -9.425, -6.7327], [-4.0368, -9.4235, -9.4234], [-1.2592, -6.7325, -6.7327], [-0.0551, -8.1342, -8.134], [-5.3788, -8.0809, -8.0808], [-2.7005, -5.3844, -8.0808], [-0.0014, -2.6859, -8.0809], [-2.7001, -8.0808, -5.3845], [-0.0552, -5.3309, -5.3314], [-0.0015, -8.0806, -2.6861], [-8.0239, -5.3313, -8.1343], [-5.3773, -2.6842, -8.0797], [-2.7014, -0.0088, -8.08], [-8.0242, -8.1341, -5.3309], [-5.3789, -5.3846, -5.3845], [-2.7017, -2.6843, -5.3852], [-0.0015, -0.0074, -5.3844], [-5.3775, -8.0797, -2.6842], [-2.7015, -5.3855, -2.6845], [-0.0006, -2.6844, -2.6841], [-2.7017, -8.0797, -0.0086], [-0.0017, -5.3847, -0.0069], [-8.0777, -0.0069, -8.0808], [-8.0774, -2.686, -5.3847], [-5.3775, -0.0085, -5.3855], [-8.0778, -5.3843, -2.6859], [-5.3863, -2.6934, -2.6934], [-2.6928, 0.0005, -2.6934], [-8.0776, -8.0808, -0.0073], [-5.3776, -5.3852, -0.0089], [-2.6927, -2.6934, 0.0003], [-0.0008, -0.0084, -0.009], [-8.0783, -0.0089, -2.6845], [-8.0784, -2.6842, -0.0084], [-5.3864, 0.0004, 0.0003]]}}}], "hops, with energies likewise": [{"hop": 1, "from form": 1, "to form": 1, "moves": ["Si goes 2.52 Å along about ⟨001⟩, from Si's site to Si's site"], "saddle, eV": {"r²SCAN": 1.4, "PBEsol": 1.27, "RPBE": 1.23}, "r²SCAN Vineyard prefactor from form 1, THz": 22.0}], "directions": {"in any direction": {"the hops in one period of r²SCAN's route, each in some orientation and sense": [1, 1], "limiting hop": {"r²SCAN": 1, "PBEsol": 1, "RPBE": 1}, "migration barrier, eV": {"r²SCAN": 1.4, "PBEsol": 1.27, "RPBE": 1.23, "spread": "0.17 eV, or 13% of their mean size"}, "activation energy, with its formation, eV": {"r²SCAN": 2.0, "PBEsol": 2.02, "RPBE": 1.89, "spread": "0.13 eV, or 6% of their mean size"}, "r²SCAN migration volume": 2.8, "rates": {"r²SCAN unstable mode, i THz": 5.2, "r²SCAN Vineyard prefactor from form 1, in the fixed cell, THz": 22.0, "prefactor with thermal expansion, as used, THz": 73.0, "log10 of the passages over one such saddle each way, per second, over the number of defects in the lowest form": {"100 °C": {"r²SCAN": -5.0, "PBEsol": -3.3, "RPBE": -2.7, "spread": 2.3}, "300 °C": {"r²SCAN": 1.6, "PBEsol": 2.7, "RPBE": 3.1, "spread": 1.5}, "400 °C": {"r²SCAN": 3.4, "PBEsol": 4.4, "RPBE": 4.7, "spread": 1.3}}}, "log10 of the defect's own diffusion coefficient at 300 °C, in cm²/s": {"r²SCAN": -13.6, "PBEsol": -12.4, "RPBE": -12.1}, "limiting saddle, in r²SCAN": {"moving atoms": [{"element": "Si", "off the straight line": 0.3, "neighbours": {"Ni": "2 at 2.12", "Si": "4 at 2.82"}, "Bader charge": 0.7, "Bader volume": 15.0}], "structure": {"elements, in order": "Si63Ni32", "positions": [[-6.7507, -4.0576, -4.0445], [-4.0582, -6.7309, -6.7435], [-1.3806, -3.9938, -3.9997], [-1.3806, -3.9938, -6.7726], [-9.4239, -1.3651, -4.0287], [-9.4239, -1.3651, -6.7435], [-6.6871, -9.4597, -3.9997], [-1.3344, -6.711, -4.0417], [-9.4241, -4.0508, -1.3477], [-9.4278, -4.0783, -4.019], [-6.7258, -1.3521, -1.3457], [-9.4263, -6.7333, -1.4058], [-6.7178, -4.0247, -9.4411], [-6.7506, -4.0576, -6.7276], [-4.0365, -1.3433, -4.0377], [-4.0365, -1.3433, -6.7345], [-1.3455, -9.4246, -4.0589], [-1.3455, -9.4246, -6.7134], [-9.6392, -6.9458, -5.3861], [-6.7714, -6.7348, -4.0191], [-4.045, -4.0328, -1.3457], [-4.0438, -4.0392, -4.0465], [-1.3455, -1.3264, -1.335], [-1.3419, -1.3431, -4.0351], [-9.4253, -9.4, -1.3752], [-9.404, -9.4137, -4.0416], [-6.7438, -6.7311, -1.3477], [-4.029, -6.732, -1.3346], [-1.3465, -4.0447, -9.4314], [-1.3465, -4.0447, -1.3408], [-9.4251, -1.3359, -9.4377], [-9.4251, -1.3359, -1.3345], [-6.7377, -9.4257, -9.4314], [-1.3208, -6.7324, -9.3969], [-9.4278, -4.0783, -6.7532], [-9.4241, -4.0508, -9.4245], [-6.7322, -1.3508, -6.7257], [-6.687, -9.4597, -6.7726], [-4.0582, -6.7309, -4.0287], [-6.7322, -1.3508, -4.0465], [-4.0195, -9.4246, -1.3351], [-4.0362, -9.421, -4.0351], [-1.3208, -6.7324, -1.3753], [-6.7178, -4.0247, -1.3311], [-4.0376, -1.3445, -9.4185], [-4.0376, -1.3445, -1.3537], [-1.3402, -9.4193, -9.418], [-1.3402, -9.4193, -1.3543], [-9.4263, -6.7333, -9.3663], [-6.7438, -6.7311, -9.4245], [-4.0438, -4.0392, -6.7257], [-4.045, -4.0328, -9.4265], [-1.3419, -1.3431, -6.7371], [-1.3455, -1.3264, -9.4372], [-9.404, -9.4137, -6.7306], [-9.4253, -9.4, -9.397], [-6.7714, -6.7348, -6.7531], [-6.7377, -9.4257, -1.3408], [-4.029, -6.732, -9.4376], [-6.7258, -1.3521, -9.4265], [-4.0362, -9.421, -6.7371], [-4.0195, -9.4246, -9.4371], [-1.3344, -6.711, -6.7305], [-0.0307, -8.11, -8.0556], [-5.3652, -8.0878, -8.1133], [-2.7149, -5.3777, -8.0918], [-0.0086, -2.6721, -8.1134], [-2.7146, -8.0675, -5.3861], [-0.1141, -5.2276, -5.3861], [-0.0306, -8.11, -2.7166], [-8.032, -5.339, -8.1318], [-5.3801, -2.6872, -8.0722], [-2.6951, -0.002, -8.0791], [-7.9212, -8.1931, -5.3861], [-5.3834, -5.388, -5.3861], [-2.7067, -2.6701, -5.3861], [0.0117, -0.0215, -5.3861], [-5.3652, -8.0878, -2.6589], [-2.7149, -5.3777, -2.6804], [-0.0086, -2.6721, -2.6588], [-2.6679, -8.0723, 0.0], [-0.0067, -5.3909, 0.0], [-8.0706, -0.022, -8.0918], [-8.0811, -2.6903, -5.3861], [-5.3634, -0.0135, -5.3861], [-8.032, -5.339, -2.6403], [-5.3801, -2.6872, -2.7], [-2.6951, -0.002, -2.6932], [-8.0839, -8.0859, 0.0], [-5.3721, -5.3834, 0.0], [-2.698, -2.6831, 0.0], [0.0069, 0.0252, 0.0], [-8.0706, -0.022, -2.6804], [-8.0765, -2.679, 0.0], [-5.3761, -0.0049, 0.0]]}}}}, "for reference, copper's vacancy, calculated alike": {"migration barrier, eV": {"r²SCAN": 0.81, "PBEsol": 0.82, "RPBE": 0.69}, "activation energy, with its formation, eV": {"r²SCAN": 1.96, "PBEsol": 2.07, "RPBE": 1.68}}, "run_times": ["r²SCAN relaxation of the crystal, and its stresses in each functional, in our DFT code (3 atoms): 18 s on 16 vCPUs (AMD EPYC).", "r²SCAN relaxation in our DFT code (96 atoms): 11 s on 16 vCPUs (AMD EPYC).", "r²SCAN single point, with a search for lower electronic states, in our DFT code, 3 runs (95 to 96 atoms): 15 to 20 s each on one H200.", "PBEsol single point, with a search for lower electronic states, in our DFT code, 3 runs (95 to 96 atoms): 12 to 19 s each on one H200.", "RPBE single point, with a search for lower electronic states, in our DFT code, 3 runs (95 to 96 atoms): 16 to 22 s each on one H200.", "r²SCAN vibrations in our DFT code, 4 runs (95 to 96 atoms): 13 to 216 s each on one H200.", "search for forms and paths on a learned potential (95 atoms): 325 s on 16 vCPUs (AMD EPYC).", "r²SCAN single points on proposed structures in our DFT code (95 atoms): 130 s on 16 vCPUs (AMD EPYC).", "r²SCAN relaxation in our DFT code (95 atoms): 10 s on one H200.", "r²SCAN climbing-image elastic band in our DFT code (95 atoms): 508 s on 16 vCPUs (AMD EPYC)."]}